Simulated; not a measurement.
{"property": "how strain changes a point defect's energies", "host": "germanium", "formula": "Ge", "defect": "an interstitial O paired with an interstitial O", "symbol": "O_i–O_i", "method": "Plane-wave PAW DFT, in a supercell of 256 sites with one k-point away from Γ, Gaussian smearing of 0.01 eV and no symmetry, at 0 K and without vibrations, dispersion or spin–orbit coupling. Each charge starts from its own lowest site, structure and spin, which a search of many sites, rebonded shapes and random moves had found in r²SCAN and HSE06, without strain and with an older build. HSE06 relaxed the atoms to 0.005 eV/Å without strain, and to 0.01 at each strain of the series. DD-r²SCAN and r²SCAN each moved the atoms again, without strain. Each method has its own lattice and elastic constants, and its cutoff's middle is 510 eV in HSE06, 570 eV in DD-r²SCAN and 570 eV in r²SCAN. DD-r²SCAN is a dielectric-dependent global hybrid on r²SCAN, whose 5.8% of exact exchange is the inverse of r²SCAN's optical permittivity. Each relaxed cell was searched for lower electronic states. A strained one starts from the unstrained structure and magnetic order, so another form may come lower under strain. Dipoles come from the stress less the perfect supercell's, averaged over the defect's own symmetry.", "known_error": "Against measurements, and as a share of their mean size, HSE06 missed the volumes of 12 dopants in Si, Ge, GaAs and diamond by 20% on average, the pressure shifts of 16 levels in Si, Ge, GaAs and InP by 19%, and the traceless dipoles of 6 defects in Si and diamond by 26%, with every clear sign right. Most of those levels' shifts are largely the band's own. No other host was checked, and so no oxide or nitride.", "definitions": "Strain and stress are positive in tension. The conventional cell's a lies along x and its b in the plane of x and y, and tensors are listed as xx, yy, zz, yz, xz and xy. The elastic dipole is minus the formation energy's slope in the strain, with the atoms' chemical potentials fixed. The relaxation volume is that energy's slope in the pressure, where 1 Å³ is 6.24 meV/GPa. It's the crystal's change of volume at a fixed number of sites. An atom's listed neighbours are only its nearest, and may leave out bonds that are over about a tenth longer. Germanium's gap and conduction edge are taken at L, as in the real crystal, though a method can put Γ lower. Under biaxial strain the crystal is a film on the named plane with a free face, and under uniaxial stress a bar along the named direction with free sides, both by linear elasticity. Slopes are for the printed orientation under each equivalent plane or direction. The series takes at each sign the one that lowers the energy most, as if the defect could turn.", "notes": ["In this host relaxation volumes, and the slopes that follow from them, depend on the supercell's size. In r²SCAN a larger supercell changed 9 of 13 tested states' relaxation volumes in this host by 12 to 36%."], "host_crystal": {"space_group": "Fd-3m", "a_b_c_Å": {"HSE06": [5.686, 5.686, 5.686], "DD-r²SCAN": [5.667, 5.667, 5.667], "r²SCAN": [5.676, 5.676, 5.676]}, "volume_per_atom_Å3": {"HSE06": 22.98, "DD-r²SCAN": 22.75, "r²SCAN": 22.86}, "bulk_modulus_GPa": {"HSE06": 72, "DD-r²SCAN": 74, "r²SCAN": 72}, "elastic_constants_in_HSE06_GPa": {"C11": 128, "C12": 44, "C44": 68}, "band_gap_eV": {"HSE06": 0.74, "DD-r²SCAN": 0.67, "r²SCAN": 0.43}, "gap_under_pressure_meV_per_GPa": {"HSE06": 51.2, "DD-r²SCAN": 48.4, "r²SCAN": 46.5}}, "states": [{"charge": 0, "net_spin_μB": 0, "structure_in_HSE06": {"point_group_within_0.04_Å": "m", "in_words": "One O lies between the sites, with 2 Ge at 1.76 to 1.80 Å. One O lies between the sites, with 2 Ge at 1.76 to 1.79 Å. The host's other largest moves are Ge by 0.51 Å, Ge by 0.42 Å, Ge by 0.38 Å and Ge by 0.32 Å.", "nearest_atoms_Å": ["O -0.65 -0.80 -0.81", "O 0.65 0.80 0.81", "Ge -1.02 0.41 0.41", "Ge 1.21 2.00 2.00", "Ge 1.00 -1.30 -1.30", "Ge -0.47 -2.66 -2.66"]}, "Bader_charges_and_volumes_in_HSE06": "O -1.32 e and 14.3 Å³; O -1.31 e and 15.9 Å³", "elastic_dipole_eV": {"HSE06": [9.9, 10.1, 10.1, 4.8, 0.2, 0.2], "DD-r²SCAN": [10.0, 10.2, 10.2, 4.9, 0.2, 0.2], "r²SCAN": [9.8, 10.0, 10.0, 4.7, 0.2, 0.2]}, "relaxation_volume_Å3": {"HSE06": 22.3, "DD-r²SCAN": 22.0, "r²SCAN": 22.1}, "slopes_of_the_formation_energy": {"meV_per_%_of_biaxial_strain": {"(0 0 1), (0 1 0)": {"HSE06": -130, "DD-r²SCAN": -131, "r²SCAN": -128}, "(1 0 0)": {"HSE06": -133, "DD-r²SCAN": -134, "r²SCAN": -131}}, "meV_per_%_of_strain_under_uniaxial_stress": {"[1 1 0], [1 0 1]": {"HSE06": -66, "DD-r²SCAN": -66, "r²SCAN": -65}, "[1 -1 0], [1 0 -1]": {"HSE06": -61, "DD-r²SCAN": -62, "r²SCAN": -61}, "[0 1 1]": {"HSE06": -114, "DD-r²SCAN": -115, "r²SCAN": -113}, "[0 1 -1]": {"HSE06": -16, "DD-r²SCAN": -16, "r²SCAN": -16}}}}], "agreement_of_the_methods": "Each of the defect's volumes and slopes has 3 methods. Of the 7 that aren't close to zero, they agree on every sign, and their range is a median 2% of the largest size.", "series_in_HSE06": {"hydrostatic_pressure": {"volume_change_%": [-1.5, 0.0, 1.5], "pressure_GPa": [1.12, 0.0, -1.04], "band_gap_eV": [0.796, 0.74, 0.686], "charge_0": {"change_in_formation_energy_meV": [152, 0, -149], "mean_distance_from_O_to_its_2_nearest_Ge_Å": [1.776, 1.776, 1.776]}}, "biaxial_strain_on_(0 0 1)_unless_another_is_named": {"strain_%": [-2.0, -1.0, 0.0, 1.0, 2.0], "stress_GPa": [-3.05, -1.47, 0.0, 1.36, 2.62], "volume_change_per_unit_strain": 1.3, "band_gap_eV": [0.714, 0.735, 0.74, 0.598, 0.45], "charge_0": {"plane": ["(0 0 1)", "(0 0 1)", null, "(1 0 0)", "(1 0 0)"], "change_in_formation_energy_meV": [255, 129, 0, -132, -264], "mean_distance_from_O_to_its_2_nearest_Ge_Å": [1.776, 1.776, 1.776, 1.776, 1.776]}}, "uniaxial_stress_along_[1 1 0]_unless_another_is_named": {"strain_%": [-1.0, 0.0, 1.0], "stress_GPa": [-1.42, 0.0, 1.35], "volume_change_per_unit_strain": 0.64, "band_gap_eV": [0.639, 0.74, 0.615], "charge_0": {"direction": ["[0 1 -1]", null, "[0 1 1]"], "change_in_formation_energy_meV": [15, 0, -114], "mean_distance_from_O_to_its_2_nearest_Ge_Å": [1.776, 1.776, 1.775]}}}, "run_times": ["HSE06 relaxation and search for lower states of the perfect supercell, in the DFT code (256 atoms): 115 s on one H200.", "HSE06 relaxation and search for lower states, in the DFT code (258 atoms): 131 s on one H200.", "HSE06 relaxations and searches for lower states under strain of the perfect supercell, in the DFT code, 2 runs (256 atoms): 223 to 239 s each on one H100.", "HSE06 relaxations and searches for lower states under strain of the perfect supercell, in the DFT code, 3 runs (256 atoms): 224 to 415 s each on one H200.", "HSE06 relaxations and searches for lower states under strain, in the DFT code (258 atoms): 1,013 s on one H200.", "DD-r²SCAN relaxation and search for lower states of the perfect supercell, in the DFT code (256 atoms): 132 s on one H200.", "DD-r²SCAN relaxation and search for lower states, in the DFT code (258 atoms): 148 s on one H200.", "r²SCAN relaxation and search for lower states of the perfect supercell, in the DFT code (256 atoms): 295 s on 32 vCPUs (AMD EPYC).", "r²SCAN relaxation and search for lower states, in the DFT code (258 atoms): 390 s on 32 vCPUs (AMD EPYC)."]}